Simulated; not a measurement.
{"reaction": "CoCp2 + Si(OH)(OSiH3)3 → CoCp(OH) + Si(OSiH3)3(cyclo[CHCHCHCHCH])", "site": "Si(OH)(OSiH3)3 stands for a lone silanol. The surface is silica.", "what": "Exchange. It breaks Co–C and Si–O, and makes Co–O and Si–C.", "abbreviations": {"Cp": "cyclopentadienyl, C5H5"}, "about": "In area-selective deposition, unwanted growth often starts at a few sites or flaws of the surface that should stay bare. This is one first reaction at such a site, of a precursor, a fragment of one, an inhibitor, a co-reactant or a by-product. The second reactant is a small molecule that stands for one site of a surface, and its other groups only cap the bonds that would go on into the solid. It's free in the gas, so it lacks the solid's stiffness, crowding and neighbouring sites, and a cap that bends round and binds can set a value or a trend. Each molecule is taken as a monomer, though some dimerise, as many of Al's do. The entropies and rates are those of two free molecules, so they don't give a chance of sticking to a surface. The reaction was listed by rule, so the same pair may react faster in another way, and its molecules may never have been made. A complex may be held by a cap, and needn't be the lowest. Formulas show which atoms were joined at the start, and no multiple bonds.", "method": {"program": "PySCF 2.15.1, in Gaussian basis sets with density fitting. Elements beyond Kr have scalar-relativistic core potentials, and lighter ones no relativity.", "search": "The learned potential OrbMol-v2 searched each molecule's shapes, conformers and spins. It sought the path from random guesses with the bonds half made, and by drawing the free molecules together, and followed each saddle down on both sides. Isomers of one complex are taken to interconvert freely.", "structures": "The lowest few forms of each molecule and the lowest path's saddles were relaxed in ωB97X-D3(BJ), in def2-TZVP with def2-SVP on C and H. So were that path's intermediates, and the reactants' complex and the deepest one where the potential binds them by over 34 kJ/mol, in one whole spin. That functional also gave the harmonic vibrations (by finite differences), the dipoles, the Mayer bond orders and the Hirshfeld charges, whose free atoms are spherical, spin-restricted Hartree–Fock ones.", "energies": "Single points on those structures in def2-TZVPD, with no counterpoise correction. ωB97M-V is the main method, and each molecule has the spin that is lowest in it. Open shells are unrestricted, and so is a singlet saddle, pair's complex or molecule with a partly filled d shell, where ωB97X-D3(BJ) finds that lower. Those states were tested for stability only in that functional, from which the others start. The d⁰ molecules of Cr, Ru and Os were tested too, unless a doubt says otherwise, but are taken as open shells only where all four functionals prefer that by 8 kJ/mol or more, since exact exchange favours it. Other singlet molecules are restricted and untested. r²SCAN has no exact exchange, and usually puts barriers too low. Spin–orbit coupling is left out, but for the levels of free O, OH and halogen atoms, which are from separate first-order PBE0 runs in our DFT code.", "thermal_terms": "Ideal gases at 1 bar, of rigid rotors with unscaled harmonic vibrations, each in one conformer. The entropy of modes under about 100 cm⁻¹ is damped by Grimme's formula. All the methods share these terms.", "rates": "Transition-state theory from the free reactants over each saddle, with Eckart's tunnelling. That is in series with their meeting, as hard spheres 5 Å across, and with the products' parting, by detailed balance with such a meeting (or for a single product, with its falling apart at kT/h). They're forward rates, in the limit of high pressure, with any complex in a steady state. An error of 10 kJ/mol changes one eightfold at 300 °C. The shared entropies' error can be tenfold too, and isn't in the spread."}, "known_errors": ["Against measurements on small molecules, ωB97M-V missed three of our five marks. Its reaction enthalpies are off by 7 kJ/mol on average (8%) in 27 cases with no transition metal, which passed, and by 20 (24%) in 14 with one, which missed. Its 16 rates of abstraction are off threefold on average, which passed. Its 12 other rates are off twentyfold, and their changes between like cases by 106%, which missed. The worst are its only two of transition metals: Ti(NMe2)4 with NH3 is ten million times too slow, for no known reason, and Fe(CO)4 with H2, which changes spin, 20,000 times too fast. Its 20 activation energies are off by 7 kJ/mol (42%), which missed. In that order CCSD(T), which lacks that Ti case, is off by 6%, 16%, elevenfold, eightfold and 21%. Four more cases have no calculated rate. Nearly all the rates are of silanes and germanes, and none is of Mo, W, Ru, Rh or Ir, nor of an exchange between centres, a silylation, an addition to an oxo or a transfer of O.", "In 47 random cases with a rate, most of them small, a separate search from other random starts gave one over ten times higher in 1 (2%), by 300,000 times, and over ten times lower in 2.", "DFT refines only the potential's lowest saddle for a stage, unless that fails. ", "No site's model was checked against a measurement on a surface. So a small difference between two sites may be chance."], "molecules": {"CoCp2": {"spin": "doublet", "other_spins_over_it_kJ_mol": {"quartet": {"ωB97M-V": 6.2, "PW6B95-D3(BJ)": 14.9, "PBE0-D3(BJ)": 9.6, "r²SCAN-D4": 52.0}}, "reacting_bonds": ["Co–C 2.08 Å, order 0.49; summed over that group's 5 donor atoms, 2.18"], "charges_e": ["Co +0.12"], "dipole_D": 0.0, "symmetry_number": 10}, "Si(OH)(OSiH3)3": {"spin": "singlet", "reacting_bonds": ["Si–O 1.63 Å, order 1.34"], "charges_e": ["Si +0.61"], "dipole_D": 0.85, "symmetry_number": 1}, "CoCp(OH)": {"spin": "quartet", "reacting_bonds": ["Co–O 1.79 Å, order 1.04"], "charges_e": ["Co +0.37"], "dipole_D": 1.68, "symmetry_number": 1}, "Si(OSiH3)3(cyclo[CHCHCHCHCH])": {"spin": "singlet", "reacting_bonds": ["Si–C 1.87 Å, order 0.98"], "charges_e": ["Si +0.56"], "dipole_D": 0.71, "symmetry_number": 1}}, "reaction_enthalpy_at_298_K_kJ_mol": {"ωB97M-V": 171.4, "PW6B95-D3(BJ)": 183.8, "PBE0-D3(BJ)": 166.3, "r²SCAN-D4": 218.2, "range": "51.9 kJ/mol, 28% of their mean size", "signs": "agree"}, "of_which_zero_point_kJ_mol": -1.7, "reaction_entropy_at_298_K_J_mol_K": 16.0, "ωB97M-V_reaction_free_energy_at_1_bar_kJ_mol": {"100 °C": 165.0, "200 °C": 162.7, "300 °C": 160.3, "400 °C": 157.7}, "paths": [{"whole_spin": "doublet", "tries": 248, "path": "The lowest that one search found. A lower one may exist.", "another_search": "Those tries were in two searches, and the other's path is 2.0 powers of ten slower at 300 °C in ωB97M-V.", "stages": [{"imaginary_mode_cm-1": "202i", "enthalpy_over_the_free_reactants_at_298_K_kJ_mol": {"ωB97M-V": 118.8, "PW6B95-D3(BJ)": 121.1, "PBE0-D3(BJ)": 116.5, "r²SCAN-D4": 120.3, "range": "4.6 kJ/mol, 4% of their mean size", "signs": "agree"}, "of_which_zero_point_kJ_mol": 9.6, "entropy_at_298_K_J_mol_K": -234.0, "parting": ["Co–C 2.16 Å, order 0.45; summed over that group's 5 donor atoms, 1.08", "Si–O 1.70 Å, order 0.96"], "forming": ["Co–O 1.96 Å, order 0.42", "Si–C 2.38 Å, order 0.42"], "charge_on_the_first_reactants_atoms_e": 0.08, "spin_on_them": 0.98, "structure_Å": "Co 0.00 0.00 0.00; C 0.83 1.63 -1.10; H 1.55 2.34 -0.69; C -0.60 1.70 -0.99; H -1.16 2.51 -0.51; C -1.17 0.58 -1.67; H -2.23 0.36 -1.76; C -0.10 -0.24 -2.09; H -0.19 -1.20 -2.61; C 1.13 0.41 -1.73; H 2.14 0.02 -1.91; C -1.55 -1.09 2.21; H -2.39 -1.76 2.01; C -0.45 -1.38 3.00; H -0.28 -2.31 3.55; C 0.48 -0.29 2.93; H 1.23 -0.04 3.68; C -0.12 0.72 2.10; H 0.23 1.75 2.01; C -1.38 0.22 1.65; H -2.16 0.80 1.16; O 1.02 -1.57 0.59; H 1.39 -2.06 -0.16; Si 2.27 -1.27 1.69; O 2.48 -2.26 2.98; Si 2.80 -2.20 4.58; H 3.35 -0.87 4.95; H 3.79 -3.25 4.90; H 1.55 -2.44 5.36; O 2.90 0.24 1.78; Si 4.20 0.86 0.99; H 5.45 0.14 1.34; H 4.32 2.28 1.41; H 4.01 0.82 -0.49; O 3.43 -1.97 0.67; Si 4.65 -2.98 1.08; H 5.37 -2.52 2.30; H 4.15 -4.36 1.32; H 5.61 -3.01 -0.06"}, {"saddle_between": "an intermediate with both the old and the new bonds and the products' complex, by descents on the potential, whose saddle is like this one", "imaginary_mode_cm-1": "77i", "enthalpy_over_the_free_reactants_at_298_K_kJ_mol": {"ωB97M-V": 133.8, "PW6B95-D3(BJ)": 141.3, "PBE0-D3(BJ)": 131.2, "r²SCAN-D4": 125.9, "range": "15.4 kJ/mol, 12% of their mean size", "signs": "agree"}, "of_which_zero_point_kJ_mol": 11.4, "entropy_at_298_K_J_mol_K": -238.4, "parting": ["Co–C 2.12 Å, order 0.49; summed over that group's 5 donor atoms, 1.03", "Si–O 2.42 Å, order 0.17"], "forming": ["Co–O 1.83 Å, order 0.73", "Si–C 1.89 Å, order 0.95"], "charge_on_the_first_reactants_atoms_e": 0.27, "spin_on_them": 0.96, "structure_Å": "Co 0.00 0.00 0.00; C 0.93 1.81 -0.53; H 1.62 2.34 0.12; C -0.47 2.01 -0.58; H -1.05 2.69 0.04; C -0.99 1.06 -1.50; H -2.04 0.90 -1.74; C 0.11 0.35 -2.10; H 0.03 -0.45 -2.84; C 1.30 0.81 -1.50; H 2.31 0.46 -1.71; C 0.57 -2.34 2.44; H 0.28 -3.33 2.79; C 1.55 -2.06 1.56; H 2.22 -2.79 1.08; C 1.59 -0.61 1.32; H 2.44 -0.10 0.89; C 0.57 -0.02 2.05; H 0.50 1.04 2.31; C -0.15 -1.08 2.83; H -0.03 -0.87 3.91; O -1.21 -1.32 0.36; H -1.91 -1.33 -0.30; Si -2.02 -1.21 2.64; O -2.47 -1.23 4.24; Si -3.83 -1.83 4.92; H -3.74 -3.30 5.10; H -5.03 -1.52 4.10; H -3.99 -1.20 6.26; O -2.70 -2.61 2.14; Si -2.58 -3.71 0.92; H -3.45 -4.85 1.31; H -1.20 -4.21 0.75; H -3.09 -3.17 -0.37; O -2.76 0.14 2.08; Si -3.87 0.58 0.98; H -5.21 0.66 1.61; H -3.51 1.92 0.43; H -3.94 -0.38 -0.15"}], "lowest_complexes_found": [{"what": "the reactants' complex", "enthalpy_over_the_free_reactants_at_298_K_kJ_mol": {"ωB97M-V": -32.0, "PW6B95-D3(BJ)": -31.8, "PBE0-D3(BJ)": -32.8, "r²SCAN-D4": -32.8, "range": "1.0 kJ/mol, 3% of their mean size", "signs": "agree"}, "entropy_at_298_K_J_mol_K": -172.2, "parting": ["Co–C 2.07 Å, order 0.52; summed over that group's 5 donor atoms, 2.29", "Si–O 1.63 Å, order 1.32"], "forming": ["Co–O 3.67 Å, order 0.00", "Si–C 3.84 Å, order 0.00"], "charge_on_the_first_reactants_atoms_e": 0.06, "spin_on_them": 1.0}, {"what": "an intermediate with both the old and the new bonds", "enthalpy_over_the_free_reactants_at_298_K_kJ_mol": {"ωB97M-V": 123.5, "PW6B95-D3(BJ)": 131.0, "PBE0-D3(BJ)": 120.1, "r²SCAN-D4": 120.0, "range": "11.0 kJ/mol, 9% of their mean size", "signs": "agree"}, "entropy_at_298_K_J_mol_K": -233.0, "parting": ["Co–C 2.15 Å, order 0.46; summed over that group's 5 donor atoms, 1.02", "Si–O 1.92 Å, order 0.57"], "forming": ["Co–O 1.88 Å, order 0.57", "Si–C 1.93 Å, order 0.88"], "charge_on_the_first_reactants_atoms_e": 0.33, "spin_on_them": 0.98}]}, {"whole_spin": "quartet", "tries": 248, "path": "The lowest found, which DFT didn't confirm whole, so it has no rate. A lower one may exist.", "stages": [{"saddle_between": "the reactants' complex and an intermediate with both the old and the new bonds, by descents on the potential, whose saddle is like this one", "imaginary_mode_cm-1": "54i", "enthalpy_over_the_free_reactants_at_298_K_kJ_mol": {"ωB97M-V": 107.0, "PW6B95-D3(BJ)": 118.1, "PBE0-D3(BJ)": 101.4, "r²SCAN-D4": 145.2, "range": "43.8 kJ/mol, 37% of their mean size", "signs": "agree"}, "of_which_zero_point_kJ_mol": 7.1, "entropy_at_298_K_J_mol_K": -215.8, "parting": ["Co–C 2.24 Å, order 0.35; summed over that group's 5 donor atoms, 0.80", "Si–O 1.79 Å, order 0.85"], "forming": ["Co–O 1.95 Å, order 0.43", "Si–C 2.03 Å, order 0.78"], "charge_on_the_first_reactants_atoms_e": 0.27, "spin_on_them": 2.93, "structure_Å": "Co 0.00 0.00 0.00; C 0.20 1.23 -1.92; H 0.78 2.16 -1.97; C -1.17 1.13 -1.53; H -1.83 1.96 -1.26; C -1.54 -0.25 -1.60; H -2.53 -0.66 -1.38; C -0.39 -0.99 -2.00; H -0.34 -2.07 -2.14; C 0.68 -0.07 -2.20; H 1.70 -0.33 -2.50; C -1.02 -1.39 1.43; H -1.55 -2.07 0.75; C 0.23 -1.61 1.97; H 0.88 -2.47 1.78; C 0.53 -0.54 2.94; H 0.85 -0.93 3.92; C -0.67 0.31 2.93; H -0.79 1.20 3.56; C -1.56 -0.16 2.00; H -2.53 0.28 1.75; O 1.56 0.71 0.93; H 2.08 1.39 0.49; Si 2.17 0.60 2.61; O 3.28 -0.63 2.58; Si 4.12 -1.28 1.34; H 4.65 -0.24 0.42; H 5.24 -2.08 1.88; H 3.23 -2.18 0.53; O 3.08 1.98 2.16; Si 3.70 3.13 3.14; H 4.55 2.57 4.23; H 2.64 3.98 3.76; H 4.55 4.00 2.29; O 2.05 1.15 4.20; Si 2.54 0.60 5.66; H 3.98 0.25 5.67; H 1.77 -0.63 6.02; H 2.27 1.64 6.67"}, {"no_saddle_in_DFT": "The potential has one between an intermediate with both the old and the new bonds and the products' complex. Its run crashed, or ran out of time or memory."}]}], "rates": {"whole_spin": "doublet", "caution": "Some of these results are doubtful; see the notes after them.", "°C": [100, 200, 300, 400], "log10_rate_constant_cm3_per_molecule_and_s": {"ωB97M-V": [-37.5, -33.3, -30.5, -28.5], "PW6B95-D3(BJ)": [-38.6, -34.1, -31.2, -29.1], "PBE0-D3(BJ)": [-37.2, -33.0, -30.3, -28.3], "r²SCAN-D4": [-39.3, -32.9, -29.9, -28.0], "range": [2.1, 1.2, 1.3, 1.1]}, "ωB97M-V_log10_chance_per_collision": [-27.9, -23.7, -21.0, -19.0], "ωB97M-V_limited_at_300_°C_by": "a saddle", "ωB97M-V_tunnelling_factor_at_the_highest_saddle": [1.0, 1.0, 1.0, 1.0], "notes_on_the_results": {"caution": ["The quartet path has no rate, and may lie lower, so the real rate may be far higher than the one given."]}}, "doubts": ["Some of these results are doubtful; see the notes after them."], "notes_on_the_results": {"doubts": ["The rate is the doublet path's, which the products in their lowest spins can reach only by a change of spin. That crossing wasn't calculated, and can make it far slower, unless they can first form in that spin at little cost.", "The quartet path has no rate, and may lie lower, so the real rate may be far higher than the one given."]}, "run_times": ["search over shapes, conformers and spins, with the learned potential OrbMol-v2, 3 runs (13 to 21 atoms): 66 to 168 s each on 4 vCPUs (AMD EPYC, Intel Xeon).", "ωB97X-D3(BJ) relaxations and vibrations, and single points in four functionals, in PySCF, 2 runs (13 to 21 atoms): 2,633 to 5,357 s each on 8 vCPUs (AMD EPYC).", "ωB97X-D3(BJ) relaxations and vibrations, and single points in four functionals, in PySCF, 2 runs (18 to 26 atoms): 841 to 2,479 s each on 16 vCPUs (AMD EPYC).", "search over shapes, conformers and spins, with the learned potential OrbMol-v2 (26 atoms): 172 s on 16 vCPUs (AMD EPYC).", "search for a reaction's path, with the learned potential OrbMol-v2, 4 runs (39 atoms): 2,783 to 4,405 s each on 16 vCPUs (AMD EPYC, Intel Xeon).", "ωB97X-D3(BJ) saddle search and vibrations, and single points in four functionals, in PySCF, 5 runs (39 atoms): 19,719 to 58,607 s each on 32 vCPUs (AMD EPYC).", "ωB97X-D3(BJ) relaxation of a complex, its vibrations, and single points in four functionals, in PySCF, 4 runs (39 atoms): 18,370 to 32,269 s each on 32 vCPUs (AMD EPYC).", "a saddle search in PySCF, with no result as it passed its time limit: 60,004 s on 32 vCPUs (AMD EPYC).", "a saddle search in PySCF, with no result as it passed its time limit: 60,004 s on 60 vCPUs (Intel Xeon)."]}